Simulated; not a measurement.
{"series": "Wet etching by water, helped by HF, with 3 further water molecules: Si–OSiH₃, with F or OSiH₃ on the centre", "what_changes": "the number of OSiH₃ groups on the centre", "about": "These values are gathered from the members' own records, and the series may have further members that aren't given here. A pair of members is compared in the methods that have both. The methods disagree on it if two put it in opposite orders, each by more than any stated margin, and it's otherwise too close to tell if one is within that margin. Signs are counted likewise. A percentage is null where the mean size is within the margin. Agreement between methods doesn't show that they're right.", "quantities": [{"quantity": "the free-energy barrier at 25 °C, in kJ/mol, as the largest rise from the separate reactants, their complex or an intermediate", "methods_and_checks": ["Each cluster is a free molecule, whose name gives the bond that breaks after a dash, or as atoms 1 and 2 of its SMILES, and one step's rate isn't a film's etch rate. The functionals' values are def2-TZVPD single points by PySCF 2.15.1, in SMD water unless another continuum is named, on B3LYP-D4's structures, which a learned potential proposed, and with B3LYP-D4's vibrations. Any CCSD(T) is Psi4 1.11's DLPNO, with MP2's correction to the basis limit and ωB97M-V's solvation. The separate reactants are the cluster alone, and the etchant with its waters, each at 1 mol/L but for water, which is pure. Every method's barrier is along the path whose top is the lowest found by ωB97M-V, though it may start from a minimum beside that path, and every method's highest free energy is on that same path, which needn't be the lowest by the other methods. These calculations missed their check against measurements. ωB97M-V's barriers are 13 kJ/mol (17%) off on average for molecules in water, and order 49 of 53 clearly different pairs rightly, but its differences are about as far off as the measured ones are large. Against films' etch rates it's 27 kJ/mol (30%) off for Si, Ge and their compounds, and 44 (54%) too low for metals' oxides. It orders only 24 of 35 clear pairs of films rightly, and wrongly makes nitride faster than silica in dilute HF, and Ge slower than Si in H₂O₂.", "Water's own path also runs in such a bath, so a barrier above water's doesn't mean that this etchant slows the step."], "members": [{"member": "SiF₃–OSiH₃", "note": "Associative. Its record lists a doubt.", "ωB97M-V": 43.6, "PBE0-D3(BJ)": 45.7, "r²SCAN-D4": 35.7, "LC-ωPBE-D3(BJ)": 47.6, "CCSD(T)": 56.1, "ωB97M-V in C-PCM": 54.0}, {"member": "Si(OSiH₃)F₂–OSiH₃", "note": "Associative.", "ωB97M-V": 58.4, "PBE0-D3(BJ)": 63.5, "r²SCAN-D4": 53.0, "LC-ωPBE-D3(BJ)": 61.4, "ωB97M-V in C-PCM": 76.3}, {"member": "Si(OSiH₃)₂F–OSiH₃", "note": "Associative.", "ωB97M-V": 69.8, "PBE0-D3(BJ)": 70.0, "r²SCAN-D4": 57.7, "LC-ωPBE-D3(BJ)": 68.1, "ωB97M-V in C-PCM": 81.7}], "agreement": {"margin": 4.0, "all methods": {"on_each_member's_sign": {"agree": 3, "disagree": 0}, "on_each_pair's_order": {"agree": 3, "disagree": 0}}, "PBE0-D3(BJ) against ωB97M-V": {"on_each_member's_sign": {"agree": 3, "disagree": 0}, "on_each_pair's_order": {"agree": 3, "disagree": 0}, "mean_difference": 2.47, "mean_absolute_difference_as_percent_of_the_mean_size": 4.3, "mean_absolute_difference_in_changes_between_members_as_percent_of_their_mean_size": 18.7}, "r²SCAN-D4 against ωB97M-V": {"on_each_member's_sign": {"agree": 3, "disagree": 0}, "on_each_pair's_order": {"agree": 3, "disagree": 0}, "mean_difference": -8.47, "mean_absolute_difference_as_percent_of_the_mean_size": 14.8, "mean_absolute_difference_in_changes_between_members_as_percent_of_their_mean_size": 25.6}, "LC-ωPBE-D3(BJ) against ωB97M-V": {"on_each_member's_sign": {"agree": 3, "disagree": 0}, "on_each_pair's_order": {"agree": 3, "disagree": 0}, "mean_difference": 1.77, "mean_absolute_difference_as_percent_of_the_mean_size": 5.1, "mean_absolute_difference_in_changes_between_members_as_percent_of_their_mean_size": 21.8}, "ωB97M-V in C-PCM against ωB97M-V": {"on_each_member's_sign": {"agree": 3, "disagree": 0}, "on_each_pair's_order": {"agree": 3, "disagree": 0}, "mean_difference": 13.4, "mean_absolute_difference_as_percent_of_the_mean_size": 23.4, "mean_absolute_difference_in_changes_between_members_as_percent_of_their_mean_size": 28.6}}}, {"quantity": "the path's highest free energy above the separate reactants at 25 °C, in kJ/mol", "methods_and_checks": ["Each cluster is a free molecule, whose name gives the bond that breaks after a dash, or as atoms 1 and 2 of its SMILES, and one step's rate isn't a film's etch rate. The functionals' values are def2-TZVPD single points by PySCF 2.15.1, in SMD water unless another continuum is named, on B3LYP-D4's structures, which a learned potential proposed, and with B3LYP-D4's vibrations. Any CCSD(T) is Psi4 1.11's DLPNO, with MP2's correction to the basis limit and ωB97M-V's solvation. The separate reactants are the cluster alone, and the etchant with its waters, each at 1 mol/L but for water, which is pure. Every method's barrier is along the path whose top is the lowest found by ωB97M-V, though it may start from a minimum beside that path, and every method's highest free energy is on that same path, which needn't be the lowest by the other methods. These calculations missed their check against measurements. ωB97M-V's barriers are 13 kJ/mol (17%) off on average for molecules in water, and order 49 of 53 clearly different pairs rightly, but its differences are about as far off as the measured ones are large. Against films' etch rates it's 27 kJ/mol (30%) off for Si, Ge and their compounds, and 44 (54%) too low for metals' oxides. It orders only 24 of 35 clear pairs of films rightly, and wrongly makes nitride faster than silica in dilute HF, and Ge slower than Si in H₂O₂.", "Water's own path also runs in such a bath, so a barrier above water's doesn't mean that this etchant slows the step."], "members": [{"member": "SiF₃–OSiH₃", "ωB97M-V": 43.6, "PBE0-D3(BJ)": 45.7, "r²SCAN-D4": 35.7, "LC-ωPBE-D3(BJ)": 47.6, "CCSD(T)": 56.1, "ωB97M-V in C-PCM": 54.0}, {"member": "Si(OSiH₃)F₂–OSiH₃", "ωB97M-V": 58.4, "PBE0-D3(BJ)": 63.5, "r²SCAN-D4": 53.0, "LC-ωPBE-D3(BJ)": 61.4, "ωB97M-V in C-PCM": 76.3}, {"member": "Si(OSiH₃)₂F–OSiH₃", "ωB97M-V": 69.8, "PBE0-D3(BJ)": 70.0, "r²SCAN-D4": 57.7, "LC-ωPBE-D3(BJ)": 68.1, "ωB97M-V in C-PCM": 81.7}], "agreement": {"margin": 4.0, "all methods": {"on_each_member's_sign": {"agree": 3, "disagree": 0}, "on_each_pair's_order": {"agree": 3, "disagree": 0}}, "PBE0-D3(BJ) against ωB97M-V": {"on_each_member's_sign": {"agree": 3, "disagree": 0}, "on_each_pair's_order": {"agree": 3, "disagree": 0}, "mean_difference": 2.47, "mean_absolute_difference_as_percent_of_the_mean_size": 4.3, "mean_absolute_difference_in_changes_between_members_as_percent_of_their_mean_size": 18.7}, "r²SCAN-D4 against ωB97M-V": {"on_each_member's_sign": {"agree": 3, "disagree": 0}, "on_each_pair's_order": {"agree": 3, "disagree": 0}, "mean_difference": -8.47, "mean_absolute_difference_as_percent_of_the_mean_size": 14.8, "mean_absolute_difference_in_changes_between_members_as_percent_of_their_mean_size": 25.6}, "LC-ωPBE-D3(BJ) against ωB97M-V": {"on_each_member's_sign": {"agree": 3, "disagree": 0}, "on_each_pair's_order": {"agree": 3, "disagree": 0}, "mean_difference": 1.77, "mean_absolute_difference_as_percent_of_the_mean_size": 5.1, "mean_absolute_difference_in_changes_between_members_as_percent_of_their_mean_size": 21.8}, "ωB97M-V in C-PCM against ωB97M-V": {"on_each_member's_sign": {"agree": 3, "disagree": 0}, "on_each_pair's_order": {"agree": 3, "disagree": 0}, "mean_difference": 13.4, "mean_absolute_difference_as_percent_of_the_mean_size": 23.4, "mean_absolute_difference_in_changes_between_members_as_percent_of_their_mean_size": 28.6}}}]}